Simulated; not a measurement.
{"material": "Pm-3m ScPt₃(110) on R-3m KErTe₂(10-14)", "family": "metals on semiconductors and insulators", "design": {"substrate": "KErTe2", "film": "ScPt3", "fit": 1}, "method": "One abrupt interface between two stoichiometric slabs in vacuum, at 0 K, with the film strained to the substrate. Indices are on the axes of each space group's standard setting. Each crystal was relaxed beforehand in r²SCAN+rVV10 in VASP. The learned potential PET-MAD ranked its faces and endings, and with D3 chose the arrangement, and but for magnetic metals and some other magnets set the film's thinning and inner displacements and each slab's far face, which DFT holds as they are. r²SCAN+rVV10 in our DFT code (PAW, 480 eV, dipole correction) relaxed up to 6 Å on each side of the interface, and the same atoms of each slab alone, for up to three pairs of endings. The values are those of the pair with the highest work of separation less the cost of its two cuts, which is the potential's less what the bare slabs gain in DFT. Band edges are those of the unstrained bulk crystals in HSE06, plus any spin–orbit shift from r²SCAN in VASP, lined up by the atoms' potentials in each slab's middle, and followed to the interface along any field there.", "check_against_measurements": {"summary": "The barriers were compared with published measurements on 249 pairs, whatever face was measured and with a pair's two barriers related by its measured gap, and were 0.45 eV off for electrons and 0.53 for holes (root mean square), with the largest misses on wide gaps. Their differences between two substrates under one metal beat predicting none, though for electrons only narrowly without the gaps of over 5 eV, but those between two metals on one substrate didn't: they were 0.44 eV off against 0.38, though 70% of those measured at 0.2 eV or more had the right sign. The works were compared with those of 62 pairs, mostly from liquid drops on ceramics or glass and then raised by 28% (the median by which the solid metals' calculated surface energies exceed their liquids' measured surface tensions), and were 0.76 J/m² too high on average, most of all on nitrides, SiC and diamond, and their differences were worse than predicting none (1.04 against 0.54 J/m²). The dipole is unchecked. Where two metals' barriers were calculated to differ by 0.65 eV or more, the measured difference was typically a third of that, so a ranking of metals is the calculation's, and may not hold in real contacts. The 25 electron barriers that were calculated at 0.6 eV or less, with 1.5 eV or more for holes, were 0.5 eV too low on average. About a fifth of the library was added after this comparison: most of its magnets, ordered alloys and semimetals, every crystal of over 24 atoms, and those with Pr, Nd or a noble gas. Eleven electron barriers with those metals, seven of them Cr's, were then 0.77 eV off, or 0.43 without Cr on BN, which was 2.2 eV too low. Three more were stopped unfinished.", "properties": {"electron barrier": {"bar": "missed, with an error in a change of substrate of 0.63 eV, against a bar of 0.40 and 1.31 for predicting no change", "least_change_taken_as_resolved": "0.65 eV"}, "hole barrier": {"bar": "missed, with an error in a change of substrate of 0.80 eV, against a bar of 0.40 and 1.71 for predicting no change", "least_change_taken_as_resolved": "0.8 eV"}}, "failed": {"a barrier's change between two metals on one substrate": "an error of 0.44 eV, against a bar of 0.40 and 0.38 for predicting no change", "work of separation": "an error in a change of 1.04 J/m², against a bar of 0.45 and 0.54 for predicting no change"}}, "known_limit": "Against measurements of liquid metals on crystals with a gap, this method's works of separation did worse than predicting no change. They are those of ideal, clean faces, and can be many times the measured ones, above all on diamond, SiC and nitrides. Where our DFT code holds a lanthanide's 4f shell in the core, it uses pslibrary's PAW files with an added f projector. That projector was set by agreement with VASP, so a repeat in VASP isn't wholly independent.", "warnings": ["The 4f electrons of Er are held in the core, as for a trivalent atom, by pslibrary's PAW files with an added f projector that was set by agreement with VASP.", "Nothing tests how far the two crystals would react in time, or whether this interface could be grown. Other faces, endings or oxygen contents can give very different values."], "substrate": {"formula": "KErTe2", "space_group": "R-3m", "lattice_lengths_A": [4.428, 4.428, 24.321], "face": "(10-14)", "cells_in_the_ending": 1, "outer_planes_before_relaxing": "KErTe, Te at 0.3 Å", "on_the_relaxed_bare_face": "each element's outermost atom lies at a depth of 0.0 Å for Te, 0.1 Å for K and 0.5 Å for Er", "hse06_gap_eV": 1.65, "r2scan_rvv10_gap_without_spin_orbit_coupling_eV": 1.6, "spin_orbit_coupling_included": true, "bare_ionisation_energy_eV": 4.55, "bare_electron_affinity_eV": 2.91}, "film": {"formula": "ScPt3", "space_group": "Pm-3m", "lattice_lengths_A": [3.973, 3.973, 3.973], "face": "(110)", "cells_in_the_ending": 1, "outer_planes_before_relaxing": "Pt₂, ScPt at 1.4 Å, Pt₂ at 2.8 Å", "on_the_relaxed_bare_face": "each element's outermost atom lies at a depth of 0.0 Å for Pt and 1.3 Å for Sc", "note": "The lattice lengths are the unstrained crystal's, and the bare levels the strained film's.", "bare_work_function_eV": 4.94}, "fit": "6 cells of ScPt₃(110) on 3 of KErTe₂(10-14), with [1-12] along [20-2-1], in 127.3 Å² and 192 atoms; the film is strained by −1.5% and −3.5% in the plane and +2.7% along its normal", "values": {"electron_barrier_eV": 0.57, "hole_barrier_eV": 1.07, "work_of_separation_J_per_m2": 1.85, "shortest_distance_across_A": 2.61, "interface_dipole_eV": 1.46}, "standard_errors": {}, "definitions": {"electron_barrier_eV": "The substrate's conduction edge less the Fermi level.", "hole_barrier_eV": "The Fermi level less the substrate's valence edge.", "work_of_separation_J_per_m2": "The energy to part the interface into two relaxed slabs, with the film still strained.", "shortest_distance_across_A": "The shortest distance between an atom of the substrate and one of the film.", "interface_dipole_eV": "How far joining raises the film's levels against the substrate's, from where a common vacuum level puts them."}, "search": ["the learned potential PET-MAD, with D3's dispersion, relaxed 32 placings of 2 pairs of endings, and has a work of separation of 1.89 J/m² for this one", "KErTe₂ ends, before relaxing and in one cell of its face, in KErTe, Te at 0.3 Å", "ScPt₃ ends, before relaxing and in one cell of its face, in Pt₂, ScPt at 1.4 Å, Pt₂ at 2.8 Å", "the potential has no spin, and was given Y in place of Er"], "other_endings": ["in the same DFT with ScPt₃ ending in ScPt, Pt₂ at 1.4 Å, ScPt at 2.8 Å, which ranks 0.78 J/m² behind: electron barrier 0.57 eV, hole barrier 1.07 eV, dipole +0.15 eV and work of separation 1.07 J/m², with a bare work function of 3.63 eV for ScPt₃ and Pt–Te nearest across (its joined cell's furthest atom, of Te, moved 0.87 Å)"], "bonding": "shortest distance across 2.61 Å (Pt–Te, the film's atom first); contacts within 1.17 times their covalent radii and 0.7 Å of both atoms' shortest: Pt–Te 9.4 per nm² at 2.61–3.14 Å, Pt–Er 9.4 per nm² at 2.68–3.21 Å, Pt–K 3.9 per nm² at 3.02–3.37 Å, Sc–Te 0.8 per nm² at 3.24 Å", "structure": {"cell_A": [[0.0, 9.585, 0.0], [-13.285, 0.0, 0.0], [0.0, 0.0, 44.8]], "symbols": "Te K Er Te Te K Er Te Te K Er Te Te K Er Te Te K Er Te Te K Er Te Te K Er Te Te K Er Te Te K Er Te Te K Er Te Te K Er Te Te K Er Te Te K Er Te Te K Er Te Te K Er Te Te K Er Te Te K Er Te Te K Er Te Sc Pt Pt Pt Sc Pt Pt Pt Sc Pt Pt Pt Sc Pt Pt Pt Sc Pt Pt Pt Sc Pt Pt Pt Sc Pt Pt Pt Sc Pt Pt Pt Sc Pt Pt Pt Sc Pt Pt Pt Sc Pt Pt Pt Sc Pt Pt Pt Sc Pt Pt Pt Sc Pt Pt Pt Sc Pt Pt Pt Sc Pt Pt Pt Sc Pt Pt Pt Sc Pt Pt Pt Sc Pt Pt Pt Sc Pt Pt Pt Sc Pt Pt Pt Sc Pt Pt Pt Sc Pt Pt Pt Sc Pt Pt Pt Sc Pt Pt Pt Sc Pt Pt Pt Sc Pt Pt Pt Sc Pt Pt Pt Sc Pt Pt Pt Sc Pt Pt Pt", "substrate_atoms": 72, "positions_from_the_learned_potential_A": [[-8.86, 1.96, 6.6], [-6.64, 8.83, 6.73], [-6.64, 3.94, 7.11], [-4.43, 6.11, 6.99], [-6.65, 4.01, 10.08], [-4.43, 1.35, 10.07], [-4.43, 6.19, 10.1], [-6.64, 8.3, 10.26], [-8.86, 6.12, 13.21], [-6.64, 3.45, 13.39], [-6.64, 8.24, 13.39], [-4.43, 0.77, 13.56], [-6.64, 8.17, 16.46], [-4.43, 5.49, 16.63], [-4.43, 0.7, 16.63], [-6.64, 2.82, 16.81], [-8.89, 0.61, 19.72], [-6.65, 7.53, 19.81], [-6.68, 2.78, 19.9], [-4.42, 4.87, 19.96], [-6.5, 2.46, 22.96], [-8.82, 9.37, 22.96], [-8.4, 4.74, 23.58], [-6.42, 7.16, 23.22], [-4.43, 1.96, 6.6], [-2.21, 8.83, 6.73], [-2.22, 3.94, 7.11], [-0.0, 6.11, 6.99], [-2.22, 4.01, 10.08], [-13.29, 1.35, 10.07], [-0.0, 6.19, 10.1], [-2.22, 8.3, 10.26], [-4.43, 6.12, 13.21], [-2.21, 3.45, 13.39], [-2.21, 8.24, 13.39], [-0.0, 0.77, 13.56], [-2.21, 8.17, 16.46], [-0.0, 5.49, 16.63], [-0.0, 0.7, 16.63], [-2.21, 2.82, 16.81], [-4.43, 0.64, 19.61], [-2.16, 7.5, 19.77], [-2.19, 2.74, 19.91], [-13.27, 4.82, 20.33], [-2.44, 2.5, 23.09], [-4.4, 9.57, 22.66], [-4.45, 4.81, 23.04], [-2.37, 7.08, 23.1], [-13.28, 1.96, 6.6], [-11.07, 8.83, 6.73], [-11.07, 3.94, 7.11], [-8.86, 6.11, 6.99], [-11.07, 4.01, 10.08], [-8.86, 1.35, 10.07], [-8.86, 6.19, 10.1], [-11.07, 8.3, 10.26], [-13.29, 6.12, 13.21], [-11.07, 3.45, 13.39], [-11.07, 8.24, 13.39], [-8.86, 0.77, 13.56], [-11.07, 8.17, 16.46], [-8.86, 5.49, 16.63], [-8.86, 0.7, 16.63], [-11.07, 2.82, 16.81], [-13.24, 0.61, 19.72], [-11.1, 7.49, 20.01], [-11.04, 2.78, 19.96], [-8.87, 4.9, 20.32], [-10.78, 2.66, 23.49], [-0.09, 0.23, 23.01], [-0.44, 4.87, 23.54], [-11.42, 7.0, 23.67], [-12.17, 6.44, 38.2], [-1.1, 4.84, 38.13], [-12.18, 8.83, 36.92], [-1.08, 7.25, 36.92], [-1.1, 4.84, 35.4], [-12.17, 6.44, 35.44], [-1.1, 7.24, 33.98], [-12.17, 8.84, 33.98], [-12.17, 6.44, 32.55], [-1.1, 4.84, 32.55], [-12.17, 8.84, 31.11], [-1.1, 7.24, 31.11], [-1.1, 4.85, 29.67], [-12.17, 6.44, 29.69], [-1.1, 7.25, 28.24], [-12.18, 8.84, 28.3], [-12.19, 6.46, 26.86], [-1.04, 4.83, 26.8], [-12.11, 8.76, 25.5], [-1.13, 7.28, 25.44], [-5.53, 6.44, 38.2], [-7.74, 4.84, 38.13], [-5.54, 8.83, 36.92], [-7.73, 7.25, 36.92], [-7.74, 4.84, 35.4], [-5.53, 6.44, 35.44], [-7.74, 7.24, 33.98], [-5.53, 8.84, 33.98], [-5.53, 6.44, 32.55], [-7.74, 4.84, 32.55], [-5.53, 8.84, 31.11], [-7.74, 7.24, 31.11], [-7.74, 4.83, 29.68], [-5.53, 6.43, 29.67], [-7.73, 7.23, 28.26], [-5.53, 8.83, 28.27], [-5.54, 6.44, 26.75], [-7.79, 4.83, 26.81], [-5.58, 8.8, 25.4], [-7.77, 7.22, 25.44], [-1.1, 0.05, 38.2], [-3.31, 8.04, 38.13], [-1.11, 2.44, 36.92], [-3.3, 0.86, 36.92], [-3.31, 8.04, 35.4], [-1.1, 0.05, 35.44], [-3.31, 0.85, 33.98], [-1.1, 2.45, 33.98], [-1.1, 0.05, 32.55], [-3.32, 8.04, 32.55], [-1.1, 2.45, 31.11], [-3.32, 0.85, 31.11], [-3.32, 8.03, 29.67], [-1.11, 0.05, 29.69], [-3.32, 0.86, 28.28], [-1.11, 2.45, 28.25], [-1.13, 0.05, 26.81], [-3.34, 8.08, 26.84], [-1.09, 2.46, 25.37], [-3.28, 0.88, 25.4], [-7.74, 0.05, 38.2], [-9.95, 8.04, 38.13], [-7.76, 2.44, 36.92], [-9.94, 0.86, 36.92], [-9.96, 8.04, 35.4], [-7.74, 0.05, 35.44], [-9.95, 0.85, 33.98], [-7.75, 2.45, 33.98], [-7.74, 0.05, 32.55], [-9.96, 8.04, 32.55], [-7.74, 2.45, 31.11], [-9.96, 0.85, 31.11], [-9.95, 8.04, 29.69], [-7.73, 0.05, 29.69], [-9.96, 0.86, 28.28], [-7.73, 2.43, 28.23], [-7.74, 0.06, 26.79], [-9.9, 8.11, 26.89], [-7.7, 2.43, 25.39], [-10.03, 0.96, 25.46], [-3.31, 3.25, 38.2], [-5.53, 1.65, 38.13], [-3.33, 5.64, 36.92], [-5.51, 4.05, 36.92], [-5.53, 1.65, 35.4], [-3.31, 3.25, 35.44], [-5.52, 4.04, 33.98], [-3.32, 5.64, 33.98], [-3.32, 3.24, 32.55], [-5.53, 1.65, 32.55], [-3.32, 5.64, 31.11], [-5.53, 4.04, 31.11], [-5.53, 1.65, 29.68], [-3.31, 3.25, 29.68], [-5.53, 4.04, 28.25], [-3.31, 5.63, 28.23], [-3.3, 3.24, 26.75], [-5.51, 1.61, 26.83], [-3.27, 5.68, 25.42], [-5.54, 4.02, 25.43], [-9.96, 3.25, 38.2], [-12.17, 1.65, 38.13], [-9.97, 5.64, 36.92], [-12.16, 4.05, 36.92], [-12.17, 1.65, 35.4], [-9.96, 3.25, 35.44], [-12.17, 4.04, 33.98], [-9.96, 5.64, 33.98], [-9.96, 3.24, 32.55], [-12.17, 1.65, 32.55], [-9.96, 5.64, 31.11], [-12.17, 4.04, 31.11], [-12.18, 1.65, 29.69], [-9.95, 3.24, 29.69], [-12.16, 4.03, 28.27], [-9.96, 5.64, 28.29], [-9.92, 3.21, 26.85], [-12.24, 1.58, 26.87], [-10.03, 5.74, 25.5], [-12.08, 3.92, 25.46]], "relaxed_positions_A": [[-8.86, 1.96, 6.6], [-6.64, 8.83, 6.73], [-6.64, 3.94, 7.11], [-4.43, 6.11, 6.99], [-6.65, 4.01, 10.08], [-4.43, 1.35, 10.07], [-4.43, 6.19, 10.1], [-6.64, 8.3, 10.26], [-8.86, 6.12, 13.21], [-6.64, 3.45, 13.39], [-6.64, 8.24, 13.39], [-4.43, 0.77, 13.56], [-6.64, 8.17, 16.46], [-4.43, 5.49, 16.63], [-4.43, 0.7, 16.63], [-6.64, 2.82, 16.81], [-8.89, 0.62, 19.68], [-6.65, 7.5, 19.8], [-6.67, 2.77, 19.88], [-4.41, 4.82, 19.96], [-6.49, 2.41, 22.88], [-8.85, 9.32, 22.92], [-8.21, 4.7, 23.74], [-6.42, 7.14, 23.19], [-4.43, 1.96, 6.6], [-2.21, 8.83, 6.73], [-2.22, 3.94, 7.11], [-0.0, 6.11, 6.99], [-2.22, 4.01, 10.08], [-13.29, 1.35, 10.07], [-0.0, 6.19, 10.1], [-2.22, 8.3, 10.26], [-4.43, 6.12, 13.21], [-2.21, 3.45, 13.39], [-2.21, 8.24, 13.39], [0.0, 0.77, 13.56], [-2.21, 8.17, 16.46], [0.0, 5.49, 16.63], [0.0, 0.7, 16.63], [-2.21, 2.82, 16.81], [-4.43, 0.64, 19.58], [-2.15, 7.47, 19.77], [-2.2, 2.73, 19.89], [-13.26, 4.73, 20.46], [-2.45, 2.47, 23.05], [-4.42, 9.57, 22.65], [-4.48, 4.76, 23.05], [-2.46, 7.1, 23.06], [-13.28, 1.96, 6.6], [-11.07, 8.83, 6.73], [-11.07, 3.94, 7.11], [-8.86, 6.11, 6.99], [-11.07, 4.01, 10.08], [-8.86, 1.35, 10.07], [-8.86, 6.19, 10.1], [-11.07, 8.3, 10.26], [-13.29, 6.12, 13.21], [-11.07, 3.45, 13.39], [-11.07, 8.24, 13.39], [-8.86, 0.77, 13.56], [-11.07, 8.17, 16.46], [-8.86, 5.49, 16.63], [-8.86, 0.7, 16.63], [-11.07, 2.82, 16.81], [-13.23, 0.64, 19.67], [-11.11, 7.46, 20.0], [-11.03, 2.79, 19.85], [-8.86, 4.85, 20.38], [-10.62, 2.66, 23.61], [-0.06, 0.27, 22.96], [-0.67, 4.87, 23.73], [-11.62, 6.95, 23.74], [-12.17, 6.44, 38.21], [-1.1, 4.84, 38.13], [-12.18, 8.83, 36.93], [-1.08, 7.24, 36.93], [-1.1, 4.84, 35.4], [-12.17, 6.44, 35.45], [-1.1, 7.23, 33.98], [-12.17, 8.83, 33.98], [-12.17, 6.43, 32.56], [-1.1, 4.84, 32.56], [-12.17, 8.83, 31.12], [-1.1, 7.23, 31.12], [-1.1, 4.84, 29.68], [-12.18, 6.44, 29.7], [-1.11, 7.23, 28.24], [-12.18, 8.84, 28.3], [-12.2, 6.46, 26.89], [-1.04, 4.84, 26.76], [-12.12, 8.81, 25.52], [-1.11, 7.29, 25.38], [-5.53, 6.44, 38.21], [-7.74, 4.84, 38.13], [-5.54, 8.83, 36.93], [-7.73, 7.24, 36.93], [-7.74, 4.84, 35.4], [-5.53, 6.44, 35.45], [-7.74, 7.23, 33.98], [-5.53, 8.83, 33.98], [-5.53, 6.43, 32.56], [-7.74, 4.84, 32.56], [-5.53, 8.83, 31.12], [-7.74, 7.23, 31.12], [-7.74, 4.83, 29.68], [-5.53, 6.42, 29.67], [-7.74, 7.21, 28.26], [-5.52, 8.82, 28.26], [-5.55, 6.43, 26.75], [-7.81, 4.82, 26.76], [-5.59, 8.83, 25.4], [-7.8, 7.24, 25.4], [-1.1, 0.05, 38.21], [-3.31, 8.03, 38.13], [-1.11, 2.44, 36.93], [-3.3, 0.85, 36.93], [-3.31, 8.03, 35.4], [-1.1, 0.05, 35.45], [-3.31, 0.84, 33.98], [-1.1, 2.44, 33.98], [-1.1, 0.04, 32.56], [-3.31, 8.03, 32.56], [-1.1, 2.44, 31.12], [-3.31, 0.84, 31.12], [-3.32, 8.02, 29.68], [-1.11, 0.05, 29.69], [-3.32, 0.86, 28.27], [-1.11, 2.46, 28.25], [-1.12, 0.05, 26.83], [-3.33, 8.06, 26.83], [-1.07, 2.42, 25.35], [-3.27, 0.83, 25.4], [-7.74, 0.05, 38.21], [-9.95, 8.03, 38.13], [-7.76, 2.44, 36.93], [-9.94, 0.85, 36.93], [-9.96, 8.03, 35.4], [-7.74, 0.05, 35.45], [-9.95, 0.84, 33.98], [-7.75, 2.44, 33.98], [-7.74, 0.04, 32.56], [-9.96, 8.03, 32.56], [-7.74, 2.44, 31.12], [-9.96, 0.84, 31.12], [-9.95, 8.03, 29.7], [-7.73, 0.05, 29.69], [-9.96, 0.84, 28.29], [-7.73, 2.44, 28.23], [-7.73, 0.04, 26.82], [-9.9, 8.08, 26.9], [-7.7, 2.38, 25.33], [-10.01, 0.88, 25.48], [-3.31, 3.24, 38.21], [-5.53, 1.64, 38.13], [-3.33, 5.63, 36.93], [-5.51, 4.05, 36.93], [-5.53, 1.64, 35.4], [-3.31, 3.24, 35.45], [-5.52, 4.04, 33.98], [-3.32, 5.64, 33.98], [-3.31, 3.24, 32.56], [-5.53, 1.64, 32.56], [-3.31, 5.64, 31.12], [-5.53, 4.04, 31.12], [-5.53, 1.65, 29.68], [-3.31, 3.26, 29.67], [-5.53, 4.03, 28.23], [-3.32, 5.63, 28.2], [-3.29, 3.23, 26.74], [-5.51, 1.61, 26.83], [-3.28, 5.68, 25.38], [-5.56, 4.02, 25.41], [-9.96, 3.24, 38.21], [-12.17, 1.64, 38.13], [-9.97, 5.63, 36.93], [-12.16, 4.05, 36.93], [-12.17, 1.64, 35.4], [-9.96, 3.24, 35.45], [-12.17, 4.04, 33.98], [-9.96, 5.64, 33.98], [-9.96, 3.24, 32.56], [-12.17, 1.64, 32.56], [-9.96, 5.64, 31.12], [-12.17, 4.04, 31.12], [-12.18, 1.65, 29.7], [-9.95, 3.24, 29.69], [-12.16, 4.03, 28.25], [-9.96, 5.63, 28.26], [-9.92, 3.2, 26.85], [-12.23, 1.6, 26.88], [-10.04, 5.73, 25.42], [-12.09, 3.92, 25.4]], "largest_force_eV_per_A": 0.063}, "run_times": ["structure search with the learned potential PET-MAD and D3 (192 atoms): 385 s on 16 vCPUs (AMD EPYC).", "r²SCAN+rVV10 potentials and edges of a bulk crystal in our DFT code (4 atoms): 7 s on 16 vCPUs (AMD EPYC).", "HSE06 band edges of a bulk crystal in our DFT code (4 atoms): 27 s on 16 vCPUs (AMD EPYC).", "r²SCAN+rVV10 relaxation of a slab in our DFT code, 5 runs (72 to 192 atoms): 79 to 1,117 s each on 16 vCPUs (AMD EPYC, Intel Xeon).", "r²SCAN+rVV10 single point of a slab in our DFT code, 2 runs (192 atoms): 556 to 763 s each on 60 vCPUs (Intel Xeon).", "r²SCAN+rVV10 single point of a slab in our DFT code, 3 runs (72 to 120 atoms): 103 to 217 s each on 16 vCPUs (AMD EPYC)."]}